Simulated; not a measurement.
{"formula": "Sr6CrN5", "space_group": "P6_3/mcm", "property": "Bader charges", "method": {"name": "r²SCAN, with Bader's analysis of the density", "program": "our DFT code", "known_error": "In our tests on over 100 crystals, our DFT code's and VASP's mean charges of an element differed by 0.01 e in the median, and by about 0.3 e at most, in perchlorates, where our DFT code's match a calculation with all the electrons."}, "notes": ["Sites are numbered by element in the order of the structure's list, and are given only where an element's atoms differ by 0.05 e or more.", "A range is over the atoms of one site, which the magnetic order or its distortion makes unlike.", "A Bader charge is not an oxidation state: in a salt it's usually smaller, and in an alloy it also counts how the atoms share the space.", "Our own script averages the atoms' charges, and gives any maximum of the density on a bond between two like atoms of a non-metal or metalloid to those atoms.", "The remaining notes are on the crystal's structure and ground state.", "r²SCAN can choose the wrong magnetic order, or give one to a crystal that really has none."], "caution": "The crystal's structure or ground state is in some doubt; see the notes after the results.", "values": {"mean_charges_e": {"Sr": 1.4, "Cr": 0.9, "N": -1.86}, "charges_of_unlike_sites_e": {"N1": -2.03, "N2": {"from": -1.8, "to": -1.72}}, "mean_basin_volumes_Å3": {"Sr": 19.8, "Cr": 21.3, "N": 21.8}}, "structure": {"cell": {"a": 6.619, "c": 13.132}, "sites": [["Sr", "12k", 0.3957, 0, 0.1198], ["Cr", "2a", 0, 0, 0.25], ["N", "4d", "1/3", "2/3", 0], ["N", "6g", 0.7293, 0, 0.25]], "relaxed_in": "r²SCAN", "starting_structure": "a guess, made by putting other elements into a known structure and scaling its cell"}, "ground_state": {"method": "r²SCAN", "program": "our DFT code", "energy_above_hull_meV_per_atom": 92, "magnetic_order": "antiferromagnetic"}, "notes_on_the_results": {"notes": ["The remaining notes are on the crystal's structure and ground state.", "In its magnetic order, a distortion strains the crystal by up to 0.6% and shifts atoms by up to 0.09 Å, which is averaged out in the structure that is given.", "Without a U, the gap in r²SCAN of a compound with moments on an open d shell can be several times too narrow."]}, "run_times": {"this_property": ["Our DFT code, r²SCAN single point with Bader charges (48 atoms, 54 k-points, spin-polarised): 2.5 min on 16 vCPUs (Intel Xeon)."]}}